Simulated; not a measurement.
{"property": "wetting of a surface by a metal: the energies of its first pseudomorphic layers", "metal": "Rh", "substrate": "TiN(111), with a full layer of O in the places of the next N", "series": ["Whole layers on TiN(111), with a full layer of O in the places of the next N, by the metal", "Whole layers of Rh, by the substrate"], "slab": "The slab was cut from the bulk crystal, with 7 atomic layers, of which 4 are Ti. The lowest 3 are held at the bulk's places. A held layer of O covers its back. Its cell has 9 atoms. The full, ordered layer is an idealised ending.", "method": "Plane-wave PAW DFT, with a dipole correction, a 16×16 k-mesh and 0.15 eV of Gaussian smearing, from which the energies are extrapolated to none. r²SCAN+rVV10 (cutoff 570 eV) chose the structures. PBEsol (510 eV), rev-vdW-DF2 (510 eV) and RPBE (510 eV) relaxed those again wherever they give a value, with no wider search. All are on r²SCAN+rVV10's lattice. In the DFT code each final energy had a search for lower electronic states with collinear spins, which doesn't try every magnetic order. There is no spin–orbit, zero-point or thermal term, and no vibrations were calculated. The free atom is in each method's lowest state, which needn't be the real atom's.", "search": "Each layer has one atom in the face's smallest cell. It was relaxed from several symmetric places on each of the lowest stacks so far. Each method then relaxed the best again from a shifted start with no symmetry, while the other places may be saddles. The face's smallest cell allows nothing with a longer period, such as a slightly denser or looser layer, a dislocation, a ripple, or an alloy or antiferromagnetic order within a layer, any of which could lie lower. The clean face is unreconstructed too, which favours wetting where the real one reconstructs.", "definitions": "A layer's energy is the best stack's with it less the best without it, for each atom, over the unstrained bulk metal. If the first is negative, a whole layer is lower than large islands on this bare surface, so the metal wets it in equilibrium. If it's positive, this pseudomorphic layer alone doesn't wet.", "known_errors": "This method missed our own mark against measurements. In r²SCAN+rVV10 the first layer's sign gave the observed growth in 29 of 35 pairs, and wrongly said 'wets' in 1 and 'does not wet' in 5, while guessing that metals alone are wetted gets 29. Most of the latter misses are cobalt's. Real growth needn't be in equilibrium, and no nitride or carbide was among those pairs. On twelve of their own faces, metals' layers, which should be zero, were within 0.04 eV of it (about 1% of their cohesive energies). The smallest cell can hold a layer that isn't stable. ", "layers'_energies_over_the_bulk_metal_eV": {"layer 1": {"r²SCAN+rVV10": 2.18, "PBEsol": 2.32, "rev-vdW-DF2": 2.09, "RPBE": 1.98}, "layer 2": {"r²SCAN+rVV10": -0.04, "PBEsol": 0.17, "rev-vdW-DF2": 0.13, "RPBE": -0.01}, "layer 3": {"r²SCAN+rVV10": 0.32, "PBEsol": 0.34, "rev-vdW-DF2": 0.28, "RPBE": 0.24}}, "agreement_on_the_sign": {"layer 1": "all 4 methods agree", "layer 2": "too close to tell, as a value is within 0.04 eV of zero", "layer 3": "all 4 methods agree"}, "first_layer's_change_of_the_surface_energy_J_per_m2": {"r²SCAN+rVV10": 4.52, "PBEsol": 4.82, "rev-vdW-DF2": 4.34, "RPBE": 4.11}, "first_layer's_binding_against_free_atoms_eV": {"r²SCAN+rVV10": 3.61, "PBEsol": 4.35, "rev-vdW-DF2": 4.02, "RPBE": 3.01}, "free_atom's_unpaired_electrons": {"r²SCAN+rVV10": 3.0, "PBEsol": 3.0, "rev-vdW-DF2": 3.0, "RPBE": 3.0}, "bulk_metal_cohesive_energy_eV": {"r²SCAN+rVV10": 5.79, "PBEsol": 6.67, "rev-vdW-DF2": 6.11, "RPBE": 4.99}, "in_r²SCAN+rVV10": {"surface_cell_ang": [[2.587, -1.494], [0.0, 2.987]], "bulk_metal": "fcc, with a = 3.788 Å", "principal_strains_of_the_layers_percent": {"against its own fcc (111)": [11.5, 11.5]}, "clean_slab": {"work_function_eV": 5.64}, "with 1 layer": {"neighbours_beneath_from_the_first_layer_up": ["1 O at 1.97 Å, and straight above O at a depth of 1.97 Å"], "top_layer's_other_places_over_this_one_eV": {"3 O at 2.51 Å and 1 Ti at 2.82 Å, and straight above Ti at a depth of 2.82 Å": 0.42}, "bader_charges_from_the_first_layer_up_e": [0.18], "Hirshfeld_moments_from_the_first_layer_up_muB": [0.0], "top_layer's_d_band_centre_within_-10_to_8_eV_of_the_Fermi_level_eV": -1.25, "work_function_eV": 4.43, "atoms_ang": ["O 0.000 0.000 2.000", "Ti 1.725 0.000 2.950", "N 0.862 1.494 4.170", "Ti 0.000 0.000 5.389", "N 1.725 0.000 6.614", "Ti 0.862 1.493 7.843", "N 0.000 -0.001 9.054", "Ti 1.725 -0.001 10.248", "O 0.863 1.493 11.300", "Rh 3.450 -2.989 13.273"]}, "with 2 layers": {"neighbours_beneath_from_the_first_layer_up": ["1 O at 2.17 Å, and straight above O at a depth of 2.17 Å", "3 Rh at 2.60 Å, and straight above N at a depth of 6.34 Å"], "bader_charges_from_the_first_layer_up_e": [0.21, -0.02], "Hirshfeld_moments_from_the_first_layer_up_muB": [1.49, 1.61], "top_layer's_d_band_centre_within_-10_to_8_eV_of_the_Fermi_level_eV": -1.63, "work_function_eV": 4.63, "atoms_ang": ["O 0.000 0.000 2.000", "Ti 1.725 0.000 2.950", "N 0.862 1.494 4.170", "Ti 0.000 0.000 5.389", "N 1.724 0.000 6.609", "Ti 0.862 1.494 7.828", "N -0.001 0.000 9.058", "Ti 1.724 0.000 10.256", "O 0.861 1.494 11.284", "Rh 3.443 -2.986 13.451", "Rh 5.168 -5.973 15.398"]}, "with 3 layers": {"neighbours_beneath_from_the_first_layer_up": ["1 O at 2.15 Å, and straight above O at a depth of 2.15 Å", "3 Rh at 2.62 Å, and straight above N at a depth of 6.35 Å", "3 Rh at 2.61 Å, and straight above Rh at a depth of 3.94 Å"], "bader_charges_from_the_first_layer_up_e": [0.15, 0.09, -0.05], "Hirshfeld_moments_from_the_first_layer_up_muB": [1.17, 1.31, 1.38], "top_layer's_d_band_centre_within_-10_to_8_eV_of_the_Fermi_level_eV": -1.54, "work_function_eV": 4.71, "atoms_ang": ["O 0.000 0.000 2.000", "Ti 1.725 0.000 2.950", "N 0.862 1.494 4.170", "Ti 0.000 0.000 5.389", "N 1.724 0.000 6.611", "Ti 0.862 1.494 7.830", "N -0.001 0.000 9.058", "Ti 1.723 0.000 10.257", "O 0.861 1.494 11.286", "Rh 3.450 -2.987 13.432", "Rh 5.174 -5.974 15.408", "Rh 6.036 -7.467 17.371"]}}, "run_times": ["r²SCAN+rVV10 relaxation of a clean slab (9 atoms): 68 s on 16 vCPUs (AMD EPYC).", "r²SCAN+rVV10 relaxation of whole layers, with the search for lower states, in the DFT code, 20 runs (10 to 12 atoms): 91 to 759 s each on 8 vCPUs (AMD EPYC).", "r²SCAN+rVV10 relaxation of whole layers from a shifted start, with no symmetry, in the DFT code, 3 runs (10 to 12 atoms): 58 to 159 s each on 8 vCPUs (AMD EPYC).", "PBEsol relaxation of a clean slab (9 atoms): 6 s on 16 vCPUs (AMD EPYC).", "PBEsol relaxation of whole layers, with the search for lower states, in the DFT code, 3 runs (10 to 12 atoms): 82 to 147 s each on 8 vCPUs (AMD EPYC).", "PBEsol relaxation of whole layers from a shifted start, with no symmetry, in the DFT code, 3 runs (10 to 12 atoms): 29 to 172 s each on 8 vCPUs (AMD EPYC, Intel Xeon).", "rev-vdW-DF2 relaxation of a clean slab (9 atoms): 8 s on 16 vCPUs (AMD EPYC).", "rev-vdW-DF2 relaxation of whole layers, with the search for lower states, in the DFT code, 3 runs (10 to 12 atoms): 114 to 206 s each on 8 vCPUs (AMD EPYC).", "rev-vdW-DF2 relaxation of whole layers from a shifted start, with no symmetry, in the DFT code, 3 runs (10 to 12 atoms): 34 to 94 s each on 8 vCPUs (AMD EPYC).", "RPBE relaxation of a clean slab (9 atoms): 7 s on 16 vCPUs (AMD EPYC).", "RPBE relaxation of whole layers, with the search for lower states, in the DFT code, 3 runs (10 to 12 atoms): 83 to 214 s each on 8 vCPUs (AMD EPYC).", "RPBE relaxation of whole layers from a shifted start, with no symmetry, in the DFT code, 3 runs (10 to 12 atoms): 35 to 69 s each on 8 vCPUs (AMD EPYC).", "r²SCAN+rVV10 single point of a clean slab, with the search for lower states, in the DFT code (9 atoms): 57 s on 16 vCPUs (AMD EPYC).", "r²SCAN+rVV10 states of a free atom in the DFT code (1 atoms): 56 s on 8 vCPUs (AMD EPYC).", "r²SCAN+rVV10 relaxation of a bulk metal in the DFT code (1 atoms): 12 s on 8 vCPUs (AMD EPYC).", "PBEsol single point of a clean slab, with the search for lower states, in the DFT code (9 atoms): 28 s on 16 vCPUs (AMD EPYC).", "PBEsol states of a free atom in the DFT code (1 atoms): 18 s on 8 vCPUs (AMD EPYC).", "PBEsol relaxation of a bulk metal in the DFT code (1 atoms): 8 s on 8 vCPUs (AMD EPYC).", "rev-vdW-DF2 single point of a clean slab, with the search for lower states, in the DFT code (9 atoms): 32 s on 16 vCPUs (AMD EPYC).", "rev-vdW-DF2 states of a free atom in the DFT code (1 atoms): 38 s on 8 vCPUs (AMD EPYC).", "rev-vdW-DF2 relaxation of a bulk metal in the DFT code (1 atoms): 8 s on 8 vCPUs (AMD EPYC).", "RPBE single point of a clean slab, with the search for lower states, in the DFT code (9 atoms): 29 s on 16 vCPUs (AMD EPYC).", "RPBE states of a free atom in the DFT code (1 atoms): 24 s on 8 vCPUs (AMD EPYC).", "RPBE relaxation of a bulk metal in the DFT code (1 atoms): 8 s on 8 vCPUs (AMD EPYC)."]}